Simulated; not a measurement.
{"property": "how strain changes a point defect's energies", "host": "rhombohedral LaAlO3", "formula": "LaAlO3", "defect": "F on a site of O", "symbol": "F_O", "method": "Plane-wave PAW DFT, in a supercell of 160 sites with one k-point away from Γ, Gaussian smearing of 0.01 eV and no symmetry, at 0 K and without vibrations, dispersion or spin–orbit coupling. Each charge starts from its own lowest site, structure and spin, which a search of many sites, rebonded shapes and random moves had found in r²SCAN and HSE06, without strain and with an older build. HSE06 relaxed the atoms to 0.005 eV/Å without strain, and to 0.01 at each strain of the series. DD-r²SCAN and r²SCAN each moved the atoms again, without strain. Each method has its own lattice and elastic constants, and its cutoff's middle is 510 eV in HSE06, 570 eV in DD-r²SCAN and 570 eV in r²SCAN. DD-r²SCAN is a dielectric-dependent global hybrid on r²SCAN, whose 22.6% of exact exchange is the inverse of r²SCAN's optical permittivity. Each relaxed cell was searched for lower electronic states. A strained one starts from the unstrained structure and magnetic order, so another form may come lower under strain. Dipoles come from the stress less the perfect supercell's, averaged over the defect's own symmetry. Charged formation energies have Kumagai and Oba's correction, with r²SCAN's static permittivity and its slope in the strain. Their dipoles take the band edge's own slope, in place of the program's estimated offset.", "known_error": "Against measurements, and as a share of their mean size, HSE06 missed the volumes of 12 dopants in Si, Ge, GaAs and diamond by 20% on average, the pressure shifts of 16 levels in Si, Ge, GaAs and InP by 19%, and the traceless dipoles of 6 defects in Si and diamond by 26%, with every clear sign right. Most of those levels' shifts are largely the band's own. No other host was checked, and so no oxide or nitride.", "definitions": "Strain and stress are positive in tension. The conventional cell's a lies along x and its b in the plane of x and y, and tensors are listed as xx, yy, zz, yz, xz and xy. The elastic dipole is minus the formation energy's slope in the strain, with the atoms' chemical potentials fixed. The relaxation volume is that energy's slope in the pressure, where 1 Å³ is 6.24 meV/GPa. It's the crystal's change of volume at a fixed number of sites. An atom's listed neighbours are only its nearest, and may leave out bonds that are over about a tenth longer. A charged defect's values depend on where its electrons go, and have the Fermi level tied to the valence band's top unless they name the conduction band. Where a strain splits either edge, dipoles and slopes take its mean, while the series takes the highest valence state and the lowest conduction one. Under biaxial strain the crystal is a film on the named plane with a free face, and under uniaxial stress a bar along the named direction with free sides, both by linear elasticity. Slopes are for the printed orientation under each equivalent plane or direction. The series takes at each sign the one that lowers the energy most, as if the defect could turn. The values hold only for the printed form and its copies under the host's symmetry. Any form on an unlike site or along an unlike bond wasn't strained, though it can lie close in energy and have slopes of the other sign.", "notes": ["This host's stress is far from linear in a strain of 1%, so its elastic constants, and the volumes and slopes that rest on them, are rough.", "The series has no value for the charge +1 at a biaxial strain of -2% and a biaxial strain of -1%, since the whole supercell distorted, so the strained host may not be stable around it."], "host_crystal": {"space_group": "R-3c", "a_b_c_Å": {"HSE06": [5.359, 5.359, 13.07], "DD-r²SCAN": [5.341, 5.341, 13.046], "r²SCAN": [5.369, 5.369, 13.111]}, "volume_per_atom_Å3": {"HSE06": 10.83, "DD-r²SCAN": 10.74, "r²SCAN": 10.91}, "bulk_modulus_GPa": {"HSE06": 200, "DD-r²SCAN": 211, "r²SCAN": 200}, "elastic_constants_in_HSE06_GPa": {"C11": 333, "C12": 166, "C13": 95, "C14": 47, "C24": -47, "C33": 425, "C44": 115, "C56": 47, "C66": 83}, "band_gap_eV": {"HSE06": 5.46, "DD-r²SCAN": 6.22, "r²SCAN": 4.39}, "gap_under_pressure_meV_per_GPa": {"HSE06": -9.1, "DD-r²SCAN": -8.3, "r²SCAN": -5.9}, "dipole_to_add_per_unit_charge_for_the_conduction_band_in_HSE06_eV": [-3.9, -3.9, 2.6, 0.0, 0.0, 0.0]}, "states": [{"charge": 1, "net_spin_μB": 0, "structure_in_HSE06": {"point_group_within_0.1_Å": "2", "in_words": "One F has 2 Al at 2.01 Å, 1 La at 2.58 Å and 2 La at 2.75 Å, and lies on a site of O, which in the perfect crystal has 6 neighbours at a mean 2.42 Å.", "nearest_atoms_Å": ["F 0.00 0.00 0.00", "Al -0.21 -1.64 -1.16", "Al -0.21 1.64 1.15", "La 2.58 0.00 0.00", "La -0.19 -1.59 2.23", "La -0.19 1.59 -2.24"]}, "Bader_charges_and_volumes_in_HSE06": "F -0.91 e and 10.3 Å³; the perfect host's Al +2.59 e and 3.1 Å³; the perfect host's La +2.19 e and 16.3 Å³; the perfect host's O -1.59 e and 11.6 Å³", "elastic_dipole_eV": {"HSE06": [1.6, 1.0, 1.4, -0.3, 0.0, 0.0], "DD-r²SCAN": [1.3, 0.7, 1.1, -0.3, 0.0, 0.0], "r²SCAN": [1.3, 0.9, 1.2, -0.2, 0.0, 0.0]}, "relaxation_volume_Å3": {"HSE06": 1.1, "DD-r²SCAN": 0.8, "r²SCAN": 0.9}, "relaxation_volume_with_the_Fermi_level_at_the_conduction_band_Å3": {"HSE06": -0.4, "DD-r²SCAN": -0.5, "r²SCAN": 0.0}, "slopes_of_the_formation_energy": {"meV_per_%_of_biaxial_strain": {"(0 0 1)": {"HSE06": -20, "DD-r²SCAN": -15, "r²SCAN": -17}}, "meV_per_%_of_strain_under_uniaxial_stress": {"[1 0 0]": {"HSE06": -11, "DD-r²SCAN": -10, "r²SCAN": -8}, "[1 1 0], [0 1 0]": {"HSE06": -1, "DD-r²SCAN": 0, "r²SCAN": -2}}}}], "agreement_of_the_methods": "Each of the defect's volumes and slopes has 3 methods. Of the 3 that aren't close to zero, they agree on every sign, and their range is a median 26% of the largest size.", "series_in_HSE06": {"hydrostatic_pressure": {"volume_change_%": [-1.5, 0.0, 1.5], "pressure_GPa": [3.1, 0.0, -2.89], "band_gap_eV": [5.426, 5.456, 5.486], "charge_+1": {"change_in_formation_energy_meV": [20, 0, -22], "the_same_at_the_conduction_band_meV": [-10, 0, 8], "mean_distance_from_F_to_its_2_nearest_Al_Å": [1.996, 2.014, 2.032]}}, "biaxial_strain_on_(0 0 1)": {"strain_%": [-2.0, -1.0, 0.0, 1.0, 2.0], "stress_GPa": [-9.81, -4.72, 0.0, 4.4, 8.5], "volume_change_per_unit_strain": 1.55, "band_gap_eV": [5.244, 5.36, 5.456, 5.516, 5.526], "rise_of_the_valence_top_beyond_its_mean_slope_meV": [13, 3, 0, 23, 87], "charge_+1": {"change_in_formation_energy_meV": [null, null, 0, 0.0, 36], "the_same_at_the_conduction_band_meV": [null, null, 0, 60, 105], "mean_distance_from_F_to_its_2_nearest_Al_Å": [null, null, 2.014, 2.035, 2.056]}}, "uniaxial_stress_along_[1 0 0]_unless_another_is_named": {"strain_%": [-1.0, 0.0, 1.0], "stress_GPa": [-2.82, 0.0, 3.0], "volume_change_per_unit_strain": 0.34, "band_gap_eV": [4.99, 5.456, 5.163], "rise_of_the_valence_top_beyond_its_mean_slope_meV": [78, 0, 32], "charge_+1": {"direction": ["[1 1 0]", null, "[1 0 0]"], "change_in_formation_energy_meV": [78, 0, 30], "the_same_at_the_conduction_band_meV": [-388, 0, -263], "mean_distance_from_F_to_its_2_nearest_Al_Å": [2.004, 2.014, 2.004]}}}, "run_times": ["HSE06 relaxation and search for lower states of the perfect supercell, in the DFT code (160 atoms): 37 s on one H200.", "HSE06 relaxation and search for lower states, in the DFT code (160 atoms): 1,044 s on 16 vCPUs (Intel Xeon).", "HSE06 relaxations and searches for lower states under strain of the perfect supercell, in the DFT code, 4 runs (160 atoms): 50 to 96 s each on one H200.", "HSE06 relaxations and searches for lower states under strain, in the DFT code (160 atoms): 10,714 s on 16 vCPUs (AMD EPYC 9755).", "DD-r²SCAN relaxation and search for lower states of the perfect supercell, in the DFT code (160 atoms): 49 s on one H200.", "DD-r²SCAN relaxation and search for lower states, in the DFT code (160 atoms): 64 s on one H100.", "r²SCAN relaxation and search for lower states of the perfect supercell, in the DFT code (160 atoms): 339 s on 8 vCPUs (AMD EPYC).", "r²SCAN relaxation and search for lower states, in the DFT code (160 atoms): 333 s on 8 vCPUs (Intel Xeon)."]}